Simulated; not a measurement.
{"material": "P-3m1 Ag₂BaS₂(0001) on Fm-3m Rb₂PtCl₆(111)", "family": "junctions of semiconductors and insulators", "design": {"substrate": "Rb2PtCl6", "film": "Ag2BaS2", "fit": 1}, "method": "One abrupt interface between two stoichiometric slabs in vacuum, at 0 K, with the film strained to the substrate. Indices are on the axes of each space group's standard setting. Each crystal was relaxed beforehand in r²SCAN+rVV10 in VASP. The learned potential PET-MAD ranked its faces and endings, and with D3 chose the arrangement, and but for magnetic metals and some other magnets set the film's thinning and inner displacements and each slab's far face, which DFT holds as they are. r²SCAN+rVV10 in our DFT code (PAW, 480 eV, dipole correction) relaxed up to 6 Å on each side of the interface, and the same atoms of each slab alone, for up to three pairs of endings. The values are those of the pair with the highest work of separation less the cost of its two cuts, which is the potential's less what the bare slabs gain in DFT. Band edges are those of the unstrained bulk crystals in HSE06, plus any spin–orbit shift from r²SCAN in VASP, lined up by the atoms' potentials in each slab's middle, and followed to the interface along any field there.", "check_against_measurements": {"summary": "The valence offsets were compared with published measurements on 103 pairs, whatever face was measured, and the conduction offsets on 40, many of them derived from measured gaps. They were 0.91 and 0.93 eV off (root mean square). Half of the valence offsets were within 0.38 eV, but 19 missed by over 1 eV, and the worst by 3.9 eV. Sorted afterwards, those with a face that is said to be made neutral by a partly filled plane, or with a warning of a field, did no better than predicting no change, and those with a gap of over 6 eV were about 1.2 eV off. The work and the dipole are unchecked. About a fifth of the library was added after this comparison: most of its magnets, ordered alloys and semimetals, every crystal of over 24 atoms, and those with Pr, Nd or a noble gas.", "properties": {"valence offset": {"bar": "missed, with a mean error in a change of 0.92 eV, against a bar of 0.35 and 1.76 for predicting no change", "least_change_taken_as_resolved": "0.95 eV"}, "conduction offset": {"bar": "missed, with a mean error in a change of 0.70 eV, against a bar of 0.35 and 1.42 for predicting no change", "least_change_taken_as_resolved": "0.95 eV"}}}, "known_limit": "Our DFT code often warns that a k-mesh, which is shifted off Γ, lacks the crystal's symmetry. For 107 bulk crystals with that warning, the HSE06 gaps were within 0.1 eV of VASP's. Its effect on the slabs is untested.", "warnings": ["Nothing tests how far the two crystals would react in time, or whether this interface could be grown. Other faces, endings or oxygen contents can give very different values."], "caution": "Some of these results are doubtful; see the notes after them.", "substrate": {"formula": "Rb2PtCl6", "space_group": "Fm-3m", "lattice_lengths_A": [9.836, 9.836, 9.836], "face": "(111)", "cells_in_the_ending": 1, "outer_planes_before_relaxing": "RbCl₃, Pt at 1.4 Å, RbCl₃ at 2.8 Å", "on_the_relaxed_bare_face": "each element's outermost atom lies at a depth of 0.0 Å for Cl, 0.1 Å for Rb and 1.3 Å for Pt", "hse06_gap_eV": 3.02, "r2scan_rvv10_gap_without_spin_orbit_coupling_eV": 2.03, "spin_orbit_coupling_included": true, "bare_ionisation_energy_eV": 7.38, "bare_electron_affinity_eV": 4.36}, "film": {"formula": "Ag2BaS2", "space_group": "P-3m1", "lattice_lengths_A": [4.353, 4.353, 7.203], "face": "(0001)", "cells_in_the_ending": 1, "outer_planes_before_relaxing": "Ag, S at 0.9 Å, Ba at 2.7 Å", "on_the_relaxed_bare_face": "each element's outermost atom lies at a depth of 0.0 Å for Ag, 0.4 Å for S and 2.3 Å for Ba", "note": "The lattice lengths are the unstrained crystal's, and the bare levels the strained film's.", "hse06_gap_eV": 1.99, "r2scan_rvv10_gap_without_spin_orbit_coupling_eV": 1.36, "spin_orbit_coupling_included": true, "bare_ionisation_energy_eV": 5.65, "bare_electron_affinity_eV": 3.67}, "fit": "7 cells of Ag₂BaS₂(0001) on 3 of Rb₂PtCl₆(111), with [5-4-10] along [1-21], in 125.7 Å² and 248 atoms; the film is strained by +4.6% and +4.6% in the plane and −4.0% along its normal", "values": {"valence_offset_eV": 2.18, "conduction_offset_eV": 1.16, "work_of_separation_J_per_m2": 0.37, "shortest_distance_across_A": 2.78, "interface_dipole_eV": 0.46, "alignment": "staggered (type II), with the lower conduction edge in Rb₂PtCl₆ and the higher valence edge in Ag₂BaS₂"}, "standard_errors": {"valence_offset_eV": 0.2, "conduction_offset_eV": 0.2, "interface_dipole_eV": 0.2}, "definitions": {"valence_offset_eV": "The film's valence edge less the substrate's.", "conduction_offset_eV": "The film's conduction edge less the substrate's.", "work_of_separation_J_per_m2": "The energy to part the interface into two relaxed slabs, with the film still strained.", "shortest_distance_across_A": "The shortest distance between an atom of the substrate and one of the film.", "interface_dipole_eV": "How far joining raises the film's levels against the substrate's, from where a common vacuum level puts them.", "standard_errors": "Rough allowances for tied endings, a field in a slab, charge in r²SCAN's bands or a semimetal's gap on the k-mesh. They aren't statistical, and leave out the method's own error."}, "search": ["the learned potential PET-MAD, with D3's dispersion, relaxed 32 placings, and has a work of separation of 0.47 J/m² for this one", "Rb₂PtCl₆ ends, before relaxing and in one cell of its face, in RbCl₃, Pt at 1.4 Å, RbCl₃ at 2.8 Å", "Ag₂BaS₂ ends, before relaxing and in one cell of its face, in Ag, S at 0.9 Å, Ba at 2.7 Å"], "other_endings": [], "bonding": "shortest distance across 2.78 Å (Ag–Cl, the film's atom first); contacts within 1.17 times their covalent radii and 0.7 Å of both atoms' shortest: Ag–Cl 3.2 per nm² at 2.78–2.86 Å, Ag–Rb 1.6 per nm² at 3.34–3.51 Å, S–Rb 2.4 per nm² at 3.46–3.61 Å", "structure": {"cell_A": [[0.0, 12.046, 0.0], [-10.432, -6.023, 0.0], [0.0, 0.0, 61.44]], "symbols": "Rb Cl Cl Cl Pt Cl Cl Cl Rb Rb Cl Cl Cl Pt Cl Cl Cl Rb Rb Cl Cl Cl Pt Cl Cl Cl Rb Rb Cl Cl Cl Pt Cl Cl Cl Rb Rb Cl Cl Cl Pt Cl Cl Cl Rb Rb Cl Cl Cl Pt Cl Cl Cl Rb Rb Cl Cl Cl Pt Cl Cl Cl Rb Rb Cl Cl Cl Pt Cl Cl Cl Rb Rb Cl Cl Cl Pt Cl Cl Cl Rb Rb Cl Cl Cl Pt Cl Cl Cl Rb Rb Cl Cl Cl Pt Cl Cl Cl Rb Rb Cl Cl Cl Pt Cl Cl Cl Rb Ag S Ba S Ag Ag S Ba S Ag Ag S Ba S Ag Ag S Ba S Ag Ag S Ba S Ag Ag S Ba S Ag Ag S Ba S Ag Ag S Ba S Ag Ag S Ba S Ag Ag S Ba S Ag Ag S Ba S Ag Ag S Ba S Ag Ag S Ba S Ag Ag S Ba S Ag Ag S Ba S Ag Ag S Ba S Ag Ag S Ba S Ag Ag S Ba S Ag Ag S Ba S Ag Ag S Ba S Ag Ag S Ba S Ag Ag S Ba S Ag Ag S Ba S Ag Ag S Ba S Ag Ag S Ba S Ag Ag S Ba S Ag Ag S Ba S Ag Ag S Ba S Ag", "substrate_atoms": 108, "positions_from_the_learned_potential_A": [[-6.95, 4.01, 6.84], [-1.65, 0.96, 6.74], [-3.48, 4.11, 6.73], [-5.3, 0.96, 6.73], [-6.95, 0.0, 8.08], [-8.79, 5.08, 9.44], [-6.95, 1.9, 9.45], [-5.12, 5.07, 9.44], [-3.47, 2.01, 9.54], [-6.95, 0.0, 12.39], [-5.13, 2.96, 12.46], [-3.48, 0.1, 12.46], [-1.83, 2.96, 12.46], [-3.48, 2.01, 13.81], [-1.83, 1.06, 15.15], [-3.48, 3.91, 15.15], [-5.13, 1.06, 15.15], [-6.95, 4.02, 15.23], [-3.48, 2.01, 18.06], [-8.6, 4.97, 18.14], [-6.95, 2.11, 18.14], [-5.31, 4.97, 18.14], [-6.95, 4.02, 19.48], [-5.31, 3.06, 20.83], [-6.95, 5.92, 20.83], [-8.6, 3.06, 20.83], [-6.95, 0.0, 20.9], [-6.94, 3.98, 23.67], [-1.62, 0.95, 23.9], [-3.45, 4.12, 23.84], [-5.28, 0.92, 23.85], [-6.94, -0.03, 25.2], [-8.78, 4.98, 26.63], [-6.85, 1.84, 26.63], [-5.15, 4.97, 26.55], [-3.43, 2.02, 26.43], [-10.43, -2.01, 6.84], [-5.13, 6.98, 6.74], [-6.95, -1.91, 6.73], [-8.77, -5.07, 6.73], [-10.43, 6.02, 8.08], [-1.83, 5.08, 9.44], [-10.43, -4.13, 9.45], [-8.59, -0.95, 9.44], [-6.95, -4.01, 9.54], [-10.43, 6.02, 12.39], [-8.6, -3.06, 12.46], [-6.95, 6.13, 12.46], [-5.31, 8.98, 12.46], [-6.95, -4.02, 13.81], [-5.31, 7.08, 15.15], [-6.95, -2.11, 15.15], [-8.6, -4.97, 15.15], [-10.43, -2.01, 15.23], [-6.95, -4.02, 18.06], [-1.65, 4.97, 18.14], [-10.43, -3.91, 18.14], [-8.78, -1.06, 18.14], [-0.0, 4.02, 19.48], [-8.78, -2.96, 20.83], [0.0, 5.92, 20.83], [-1.65, 3.06, 20.83], [-10.43, 6.02, 20.9], [-10.43, -1.99, 23.67], [-5.14, 6.94, 23.88], [-7.02, -1.91, 23.82], [-8.79, 6.95, 23.95], [-0.02, 12.03, 25.3], [-1.82, 5.06, 26.61], [-0.0, 1.95, 26.62], [-8.6, -0.95, 26.56], [-6.94, 7.91, 26.53], [-3.47, 10.04, 6.84], [-8.61, 0.96, 6.74], [-10.43, 4.11, 6.73], [-1.82, 6.98, 6.73], [-3.47, 6.02, 8.08], [-5.31, -0.95, 9.44], [-3.48, 7.92, 9.45], [-1.64, 11.1, 9.44], [-10.43, 2.01, 9.54], [-3.48, 6.02, 12.39], [-1.65, 8.98, 12.46], [0.0, 6.13, 12.46], [-8.78, 2.96, 12.46], [0.0, 8.03, 13.81], [-8.78, 1.06, 15.15], [-10.43, 3.91, 15.15], [-1.65, 7.08, 15.15], [-3.48, 10.04, 15.23], [0.0, 8.03, 18.06], [-5.13, -1.06, 18.14], [-3.48, 8.13, 18.14], [-1.83, -1.06, 18.14], [-3.48, 10.04, 19.48], [-1.83, 9.09, 20.83], [-3.48, -0.1, 20.83], [-5.13, -2.96, 20.83], [-3.48, 6.02, 20.9], [-3.51, 10.01, 23.65], [-8.59, 1.0, 23.9], [-0.02, 10.16, 23.91], [-1.86, 6.99, 23.89], [-3.49, 5.99, 25.24], [-5.3, -1.09, 26.49], [-3.55, 7.85, 26.66], [-1.76, -0.99, 26.57], [-0.11, 8.04, 26.45], [-4.7, -0.73, 54.71], [-6.69, -2.45, 54.29], [-7.19, 0.13, 52.45], [-4.7, -0.73, 50.7], [-6.69, -2.45, 49.83], [-4.7, -0.73, 48.1], [-6.69, -2.45, 47.25], [-7.19, 0.13, 45.51], [-4.7, -0.73, 43.77], [-6.69, -2.45, 42.92], [-4.7, -0.73, 41.19], [-6.69, -2.45, 40.34], [-7.19, 0.13, 38.6], [-4.7, -0.73, 36.86], [-6.69, -2.45, 36.01], [-4.7, -0.73, 34.27], [-6.63, -2.49, 33.43], [-7.18, 0.13, 31.83], [-4.67, -0.64, 29.92], [-6.89, -1.28, 28.9], [-0.23, 0.13, 54.71], [-2.22, 10.46, 54.29], [-2.72, 0.99, 52.45], [-0.23, 0.13, 50.7], [-2.22, 10.46, 49.83], [-0.23, 0.13, 48.1], [-2.22, 10.46, 47.25], [-2.72, 0.99, 45.51], [-0.23, 0.13, 43.77], [-2.22, 10.46, 42.92], [-0.23, 0.13, 41.19], [-2.22, 10.46, 40.34], [-2.72, 0.99, 38.6], [-0.23, 0.13, 36.86], [-2.22, 10.46, 36.01], [-0.23, 0.13, 34.27], [-2.28, 10.43, 33.43], [-2.69, 0.99, 31.65], [-0.2, 0.15, 30.0], [-1.98, 10.45, 29.21], [-1.72, 7.88, 54.71], [-3.71, 6.15, 54.29], [-4.21, 8.73, 52.45], [-1.72, 7.87, 50.7], [-3.71, 6.16, 49.83], [-1.72, 7.88, 48.1], [-3.71, 6.16, 47.25], [-4.21, 8.74, 45.51], [-1.72, 7.88, 43.77], [-3.71, 6.16, 42.92], [-1.72, 7.88, 41.19], [-3.71, 6.16, 40.34], [-4.21, 8.74, 38.6], [-1.72, 7.88, 36.86], [-3.71, 6.16, 36.01], [-1.72, 7.88, 34.27], [-3.71, 6.17, 33.41], [-4.23, 8.69, 31.4], [-1.6, 7.94, 29.84], [-3.93, 5.86, 28.98], [-6.19, 7.02, 54.71], [-8.18, 5.29, 54.29], [-8.68, -4.17, 52.45], [-6.19, 7.01, 50.7], [-8.18, 5.3, 49.83], [-6.2, 7.02, 48.1], [-8.18, 5.3, 47.25], [-8.68, -4.17, 45.51], [-6.19, 7.02, 43.77], [-8.18, 5.3, 42.92], [-6.2, 7.02, 41.19], [-8.18, 5.3, 40.34], [-8.68, -4.17, 38.6], [-6.19, 7.02, 36.86], [-8.18, 5.3, 36.01], [-6.2, 7.02, 34.27], [-8.15, 5.31, 33.45], [-8.6, -4.16, 31.57], [-6.21, 6.84, 29.83], [-8.23, 5.25, 29.28], [-7.68, 2.71, 54.71], [-9.67, 0.99, 54.29], [-10.17, 3.57, 52.45], [-7.68, 2.71, 50.7], [-9.67, 0.99, 49.83], [-7.69, 2.72, 48.1], [-9.67, 0.99, 47.25], [-10.17, 3.57, 45.51], [-7.69, 2.71, 43.77], [-9.67, 0.99, 42.92], [-7.69, 2.72, 41.19], [-9.67, 0.99, 40.34], [-10.17, 3.57, 38.6], [-7.69, 2.71, 36.86], [-9.67, 0.99, 36.01], [-7.69, 2.72, 34.27], [-9.71, 0.96, 33.45], [-10.18, 3.61, 31.73], [-7.74, 2.7, 29.99], [-9.59, 0.98, 29.5], [-9.17, -1.59, 54.71], [-0.73, 2.71, 54.29], [-1.23, 5.29, 52.45], [-9.17, -1.59, 50.7], [-0.73, 2.72, 49.83], [-9.18, -1.59, 48.1], [-0.73, 2.71, 47.25], [-1.23, 5.29, 45.51], [-9.18, -1.59, 43.77], [-0.73, 2.72, 42.92], [-9.18, -1.59, 41.19], [-0.73, 2.71, 40.34], [-1.23, 5.29, 38.6], [-9.18, -1.59, 36.86], [-0.73, 2.72, 36.01], [-9.18, -1.59, 34.27], [-0.7, 2.73, 33.42], [-1.31, 5.29, 31.55], [-9.21, -1.54, 29.93], [-0.74, 2.65, 29.21], [-3.21, 3.57, 54.71], [-5.2, 1.85, 54.29], [-5.7, 4.43, 52.45], [-3.21, 3.57, 50.7], [-5.2, 1.85, 49.83], [-3.21, 3.58, 48.1], [-5.2, 1.85, 47.25], [-5.7, 4.43, 45.51], [-3.21, 3.57, 43.77], [-5.2, 1.85, 42.92], [-3.21, 3.58, 41.19], [-5.2, 1.85, 40.34], [-5.7, 4.43, 38.6], [-3.21, 3.57, 36.86], [-5.2, 1.85, 36.01], [-3.21, 3.58, 34.27], [-5.17, 1.86, 33.46], [-5.68, 4.41, 31.62], [-3.21, 3.46, 29.79], [-5.47, 1.74, 29.3]], "relaxed_positions_A": [[-6.95, 4.01, 6.84], [-1.65, 0.96, 6.74], [-3.48, 4.11, 6.73], [-5.3, 0.96, 6.73], [-6.95, 0.0, 8.08], [-8.79, 5.08, 9.44], [-6.95, 1.9, 9.45], [-5.12, 5.07, 9.44], [-3.47, 2.01, 9.54], [-6.95, 0.0, 12.39], [-5.13, 2.96, 12.46], [-3.48, 0.1, 12.46], [-1.83, 2.96, 12.46], [-3.48, 2.01, 13.81], [-1.83, 1.06, 15.15], [-3.48, 3.91, 15.15], [-5.13, 1.06, 15.15], [-6.95, 4.02, 15.23], [-3.48, 2.01, 18.06], [-8.6, 4.97, 18.14], [-6.95, 2.11, 18.14], [-5.31, 4.97, 18.14], [-6.95, 4.02, 19.48], [-5.31, 3.06, 20.83], [-6.95, 5.92, 20.83], [-8.6, 3.06, 20.83], [-6.95, 0.0, 20.9], [-6.95, 3.98, 23.74], [-1.62, 0.95, 23.86], [-3.44, 4.11, 23.79], [-5.28, 0.93, 23.79], [-6.94, -0.03, 25.14], [-8.8, 5.0, 26.59], [-6.88, 1.82, 26.56], [-5.14, 4.97, 26.47], [-3.43, 1.99, 26.48], [-10.43, -2.01, 6.84], [-5.13, 6.98, 6.74], [-6.95, -1.91, 6.73], [-8.77, -5.07, 6.73], [-10.43, 6.02, 8.08], [-1.83, 5.08, 9.44], [-10.43, -4.13, 9.45], [-8.59, -0.95, 9.44], [-6.95, -4.01, 9.54], [-10.43, 6.02, 12.39], [-8.6, -3.06, 12.46], [-6.95, 6.13, 12.46], [-5.31, 8.98, 12.46], [-6.95, -4.02, 13.81], [-5.31, 7.08, 15.15], [-6.95, -2.11, 15.15], [-8.6, -4.97, 15.15], [-10.43, -2.01, 15.23], [-6.95, -4.02, 18.06], [-1.65, 4.97, 18.14], [-10.43, -3.91, 18.14], [-8.78, -1.06, 18.14], [0.0, 4.02, 19.48], [-8.78, -2.96, 20.83], [0.0, 5.92, 20.83], [-1.65, 3.06, 20.83], [-10.43, 6.02, 20.9], [-10.42, -2.0, 23.75], [-5.14, 6.94, 23.83], [-7.0, -1.92, 23.76], [-8.77, 6.94, 23.9], [-0.01, 12.03, 25.24], [-1.82, 5.04, 26.52], [0.01, 1.93, 26.57], [-8.58, -0.97, 26.5], [-6.95, 7.92, 26.57], [-3.47, 10.04, 6.84], [-8.61, 0.96, 6.74], [-10.43, 4.11, 6.73], [-1.82, 6.98, 6.73], [-3.47, 6.02, 8.08], [-5.31, -0.95, 9.44], [-3.48, 7.92, 9.45], [-1.64, 11.1, 9.44], [-10.43, 2.01, 9.54], [-3.48, 6.02, 12.39], [-1.65, 8.98, 12.46], [0.0, 6.13, 12.46], [-8.78, 2.96, 12.46], [0.0, 8.03, 13.81], [-8.78, 1.06, 15.15], [-10.43, 3.91, 15.15], [-1.65, 7.08, 15.15], [-3.48, 10.04, 15.23], [0.0, 8.03, 18.06], [-5.13, -1.06, 18.14], [-3.48, 8.13, 18.14], [-1.83, -1.06, 18.14], [-3.48, 10.04, 19.48], [-1.83, 9.09, 20.83], [-3.48, -0.1, 20.83], [-5.13, -2.96, 20.83], [-3.48, 6.02, 20.9], [-3.51, 10.01, 23.73], [-8.6, 0.99, 23.84], [-0.01, 10.14, 23.87], [-1.85, 6.99, 23.85], [-3.48, 5.98, 25.18], [-5.32, -1.06, 26.44], [-3.53, 7.84, 26.58], [-1.73, -0.98, 26.53], [-0.09, 8.04, 26.5], [-4.7, -0.71, 54.69], [-6.69, -2.44, 54.27], [-7.18, 0.14, 52.43], [-4.7, -0.72, 50.68], [-6.69, -2.43, 49.81], [-4.7, -0.71, 48.08], [-6.69, -2.43, 47.23], [-7.18, 0.15, 45.49], [-4.7, -0.71, 43.75], [-6.69, -2.43, 42.9], [-4.7, -0.71, 41.17], [-6.69, -2.43, 40.32], [-7.18, 0.15, 38.58], [-4.7, -0.71, 36.84], [-6.69, -2.43, 35.99], [-4.7, -0.71, 34.26], [-6.63, -2.47, 33.39], [-7.18, 0.15, 31.85], [-4.63, -0.63, 29.83], [-6.87, -1.31, 28.97], [-0.23, 0.15, 54.69], [-2.21, 10.47, 54.27], [-2.71, 1.01, 52.43], [-0.23, 0.14, 50.68], [-2.22, 10.48, 49.81], [-0.23, 0.15, 48.08], [-2.22, 10.47, 47.23], [-2.71, 1.01, 45.49], [-0.23, 0.15, 43.75], [-2.22, 10.48, 42.9], [-0.23, 0.15, 41.17], [-2.22, 10.47, 40.32], [-2.71, 1.01, 38.58], [-0.23, 0.15, 36.84], [-2.22, 10.48, 35.99], [-0.23, 0.15, 34.26], [-2.27, 10.44, 33.39], [-2.68, 0.99, 31.68], [-0.2, 0.18, 29.94], [-2.01, 10.47, 29.24], [-1.72, 7.89, 54.69], [-3.7, 6.17, 54.27], [-4.2, 8.75, 52.43], [-1.72, 7.89, 50.68], [-3.71, 6.17, 49.81], [-1.72, 7.89, 48.08], [-3.71, 6.17, 47.23], [-4.2, 8.75, 45.49], [-1.72, 7.89, 43.75], [-3.71, 6.17, 42.9], [-1.72, 7.89, 41.17], [-3.71, 6.17, 40.32], [-4.2, 8.75, 38.58], [-1.72, 7.89, 36.84], [-3.71, 6.17, 35.99], [-1.72, 7.89, 34.26], [-3.71, 6.19, 33.38], [-4.21, 8.7, 31.43], [-1.56, 7.98, 29.8], [-4.13, 5.69, 29.04], [-6.19, 7.03, 54.69], [-8.18, 5.31, 54.27], [-8.67, -4.16, 52.43], [-6.19, 7.03, 50.68], [-8.18, 5.31, 49.81], [-6.19, 7.03, 48.08], [-8.18, 5.31, 47.23], [-8.67, -4.15, 45.49], [-6.19, 7.03, 43.75], [-8.18, 5.31, 42.9], [-6.19, 7.03, 41.17], [-8.18, 5.31, 40.32], [-8.67, -4.15, 38.58], [-6.19, 7.03, 36.84], [-8.18, 5.31, 35.99], [-6.19, 7.03, 34.26], [-8.16, 5.34, 33.42], [-8.61, -4.13, 31.59], [-6.23, 6.86, 29.78], [-8.22, 5.26, 29.3], [-7.68, 2.73, 54.69], [-9.67, 1.01, 54.27], [-10.16, 3.59, 52.43], [-7.68, 2.73, 50.68], [-9.67, 1.01, 49.81], [-7.68, 2.73, 48.08], [-9.67, 1.01, 47.23], [-10.16, 3.59, 45.49], [-7.68, 2.73, 43.75], [-9.67, 1.01, 42.9], [-7.68, 2.73, 41.17], [-9.67, 1.01, 40.32], [-10.16, 3.59, 38.58], [-7.68, 2.73, 36.84], [-9.67, 1.01, 35.99], [-7.68, 2.73, 34.26], [-9.71, 0.99, 33.4], [-10.17, 3.63, 31.73], [-7.71, 2.73, 29.9], [-9.57, 0.99, 29.54], [-9.17, -1.57, 54.69], [-0.72, 2.73, 54.27], [-1.22, 5.31, 52.43], [-9.17, -1.58, 50.68], [-0.72, 2.73, 49.81], [-9.17, -1.57, 48.08], [-0.73, 2.73, 47.23], [-1.22, 5.31, 45.49], [-9.17, -1.57, 43.75], [-0.72, 2.73, 42.9], [-9.17, -1.57, 41.17], [-0.73, 2.73, 40.32], [-1.22, 5.31, 38.58], [-9.17, -1.57, 36.84], [-0.72, 2.73, 35.99], [-9.17, -1.57, 34.26], [-0.7, 2.76, 33.38], [-1.31, 5.32, 31.57], [-9.23, -1.54, 29.83], [-0.72, 2.68, 29.23], [-3.21, 3.59, 54.69], [-5.2, 1.87, 54.27], [-5.69, 4.45, 52.43], [-3.21, 3.59, 50.68], [-5.2, 1.87, 49.81], [-3.21, 3.59, 48.08], [-5.2, 1.87, 47.23], [-5.69, 4.45, 45.49], [-3.21, 3.59, 43.75], [-5.2, 1.87, 42.9], [-3.21, 3.59, 41.17], [-5.2, 1.87, 40.32], [-5.69, 4.45, 38.58], [-3.21, 3.59, 36.84], [-5.2, 1.87, 35.99], [-3.21, 3.59, 34.26], [-5.17, 1.87, 33.43], [-5.71, 4.42, 31.7], [-3.21, 3.44, 29.73], [-5.39, 1.8, 29.39]], "largest_force_eV_per_A": 0.034}, "notes_on_the_results": {"warnings": ["In r²SCAN's narrower gaps the two crystals' bands overlap, so charge that passes between them may make the offsets too small."]}, "run_times": ["structure search with the learned potential PET-MAD and D3 (248 atoms): 566 s on 16 vCPUs (AMD EPYC).", "r²SCAN+rVV10 potentials and edges of a bulk crystal in our DFT code, 2 runs (5 to 9 atoms): 6 to 17 s each on 16 vCPUs (AMD EPYC, Intel Xeon).", "HSE06 band edges of a bulk crystal in our DFT code, 2 runs (5 to 9 atoms): 7 to 9 s each on 16 vCPUs (AMD EPYC).", "r²SCAN+rVV10 relaxation of a slab in our DFT code, 3 runs (108 to 248 atoms): 53 to 1,337 s each on 16 vCPUs (AMD EPYC).", "r²SCAN+rVV10 single point of a slab in our DFT code, 3 runs (108 to 248 atoms): 74 to 366 s each on 16 vCPUs (AMD EPYC, Intel Xeon)."]}